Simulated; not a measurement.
{"material": "amorphous Sr₄₇Si₂₆Al₂₀Y₇ oxide", "family": "silicate, aluminate and oxynitride glasses", "design": {"Al": 20, "Mg": 0, "Sr": 47, "La": 0, "Y": 7, "Sc": 0, "Ta": 0, "Ti": 0, "nitrogen": 0}, "nominal_atomic_percent": {"Sr": 19.62, "Si": 10.86, "Al": 8.35, "Y": 2.92, "O": 58.25}, "method": "One small cell of this glass, which a learned potential quenched from the melt. r²SCAN in the DFT code relaxed the atoms without spin, in a cell whose volume the potential had set, and HSE06 was run on the result. A gap lies between a cell's highest filled and lowest empty levels at Γ, so tail and defect states count. The formation energy is from the elements' crystals and O₂ and N₂ molecules, with no correction. The quench is many orders of magnitude faster than any real melt's, and the glass has no hydrogen or pores, so a deposited film may be denser or lighter. This composition may crystallise or unmix when it is really melted.", "check_against_measurements": "None of these values has been checked against measurements.", "atoms_in_the_cell": {"Al": 7, "O": 46, "Si": 8, "Sr": 15, "Y": 3}, "shows_crystalline_order": false, "formation_energy_ev_per_atom": -3.204, "r2scan_gap_ev": 3.768, "hse06_gap_ev": 4.733, "relaxation": {"converged": true, "steps": 8, "energy_change_ev": -0.097, "largest_force_left_ev_per_angstrom": 0.014}, "structure_from_the_learned_potential": {"cubic_cell_side_angstrom": 10.615, "positions_angstrom": {"Al": [[4.65, 1.637, 10.098], [2.192, 6.871, 8.742], [8.97, 2.699, 6.178], [10.519, 5.347, 7.323], [0.803, 7.835, 6.054], [6.315, 1.877, 2.023], [8.502, 1.955, 3.66]], "O": [[7.007, 6.269, 9.762], [1.372, 0.497, 7.906], [3.975, 3.12, 4.045], [10.089, 1.551, 2.848], [8.036, 8.395, 8.633], [5.903, 5.728, 4.11], [1.423, 6.356, 3.147], [2.702, 2.968, 1.827], [7.024, 6.351, 7.1], [3.85, 6.482, 9.191], [7.982, 2.332, 1.712], [10.534, 4.975, 1.023], [8.569, 1.189, 9.519], [1.774, 8.459, 4.738], [9.045, 1.183, 5.296], [1.672, 2.331, 5.009], [5.517, 3.442, 1.993], [4.216, 3.296, 9.786], [7.883, 8.795, 4.073], [10.011, 9.273, 2.281], [2.037, 7.95, 7.358], [3.855, 5.262, 2.366], [0.613, 0.289, 10.505], [9.304, 5.991, 8.429], [5.179, 0.93, 1.051], [7.139, 3.426, 9.538], [8.515, 3.571, 4.615], [4.526, 4.566, 6.948], [7.627, 9.549, 1.486], [3.249, 0.459, 3.881], [6.723, 1.362, 3.682], [10.148, 8.985, 6.336], [3.925, 7.418, 3.774], [4.008, 1.671, 6.142], [1.292, 2.661, 9.507], [2.197, 8.572, 2.08], [1.157, 7.464, 10.034], [3.149, 0.694, 9.784], [5.45, 9.192, 6.104], [1.4, 5.331, 8.251], [5.73, 7.077, 1.785], [0.041, 6.253, 5.858], [5.899, 1.061, 8.955], [7.577, 2.247, 7.231], [8.727, 7.054, 2.268], [10.115, 3.653, 7.083]], "Si": [[3.187, 1.815, 4.751], [3.991, 3.638, 2.497], [7.288, 1.952, 8.841], [2.309, 7.692, 3.41], [8.502, 8.664, 2.574], [1.549, 1.079, 9.4], [7.861, 6.782, 8.44], [4.942, 6.363, 2.971]], "Sr": [[5.933, 3.324, 5.464], [2.299, 4.594, 0.049], [8.267, 6.398, 4.859], [9.695, 3.702, 9.709], [0.447, 0.053, 4.65], [7.461, 5.067, 1.339], [7.808, 9.882, 6.427], [4.682, 6.901, 6.227], [2.396, 3.248, 7.309], [2.507, 0.309, 1.596], [0.574, 3.873, 3.233], [10.49, 9.171, 8.718], [3.695, 10.252, 7.34], [6.143, 8.494, 10.501], [5.491, 9.746, 3.784]], "Y": [[5.384, 4.854, 8.852], [0.294, 7.158, 1.397], [9.276, 0.551, 1.035]]}}, "structure_relaxed_by_dft": {"cubic_cell_side_angstrom": 10.615, "positions_angstrom": {"Al": [[4.637, 1.703, 10.11], [2.226, 6.901, 8.716], [8.978, 2.703, 6.168], [10.559, 5.36, 7.316], [0.784, 7.856, 6.034], [6.313, 1.853, 2.032], [8.493, 1.954, 3.662]], "O": [[7.084, 6.28, 9.811], [1.365, 0.505, 7.93], [3.97, 3.092, 4.034], [10.083, 1.549, 2.841], [8.059, 8.408, 8.642], [5.897, 5.717, 4.141], [1.414, 6.333, 3.09], [2.704, 2.962, 1.81], [7.032, 6.339, 7.166], [3.93, 6.616, 9.071], [7.98, 2.313, 1.718], [10.454, 4.947, 1.03], [8.542, 1.203, 9.534], [1.722, 8.437, 4.68], [9.052, 1.186, 5.286], [1.655, 2.319, 4.986], [5.533, 3.429, 2.001], [4.206, 3.367, 9.798], [7.858, 8.76, 4.084], [9.99, 9.261, 2.305], [2.003, 7.987, 7.347], [3.852, 5.238, 2.374], [0.624, 0.295, 10.526], [9.364, 6.033, 8.433], [5.152, 0.953, 1.051], [7.138, 3.449, 9.536], [8.498, 3.573, 4.61], [4.576, 4.539, 6.967], [7.609, 9.559, 1.518], [3.231, 0.446, 3.87], [6.727, 1.325, 3.685], [10.137, 9.011, 6.317], [3.904, 7.379, 3.8], [3.981, 1.653, 6.127], [1.268, 2.678, 9.526], [2.241, 8.551, 2.051], [1.187, 7.415, 10.038], [3.147, 0.753, 9.785], [5.445, 9.189, 6.121], [1.465, 5.342, 8.216], [5.714, 7.057, 1.815], [0.031, 6.27, 5.848], [5.866, 1.126, 8.939], [7.587, 2.261, 7.234], [8.693, 7.047, 2.257], [10.111, 3.675, 7.073]], "Si": [[3.164, 1.799, 4.739], [4.002, 3.616, 2.491], [7.276, 1.976, 8.844], [2.3, 7.666, 3.38], [8.481, 8.649, 2.588], [1.538, 1.097, 9.412], [7.909, 6.791, 8.473], [4.932, 6.334, 2.996]], "Sr": [[5.911, 3.297, 5.467], [2.276, 4.611, 0.052], [8.25, 6.377, 4.894], [9.675, 3.692, 9.679], [0.423, 0.037, 4.591], [7.497, 5.049, 1.345], [7.806, 9.873, 6.427], [4.674, 6.889, 6.267], [2.438, 3.247, 7.313], [2.545, 0.278, 1.583], [0.606, 3.849, 3.221], [10.518, 9.168, 8.697], [3.712, 10.248, 7.372], [6.164, 8.453, 10.521], [5.465, 9.724, 3.826]], "Y": [[5.419, 4.903, 8.85], [0.257, 7.131, 1.376], [9.271, 0.549, 1.039]]}}, "run_times": ["a learned potential's quench at 7 K/ps in LAMMPS, 4 melts to a run, 4 runs (400 to 402 atoms): 2,255 to 2,712 s each on 4 vCPUs (Intel Xeon).", "a learned potential's quench of 6 small cells in LAMMPS (79 atoms): 144 s on 4 vCPUs (Intel Xeon).", "r²SCAN relaxation, 6 runs (79 to 84 atoms): 38 to 77 s each on 16 vCPUs (AMD EPYC, Intel Xeon).", "r²SCAN single point, 6 runs (79 to 84 atoms): 9 to 16 s each on 16 vCPUs (AMD EPYC, Intel Xeon).", "HSE06 single point, 6 runs (79 to 84 atoms): 16 to 37 s each on 16 vCPUs (AMD EPYC, Intel Xeon)."]}